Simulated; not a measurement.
{"property": "nucleation of a metal on a surface: a small cluster, flat against heaped", "metal": "Mn", "atoms": 6, "substrate": "bare AlN(10-10)", "series": ["Mn clusters on bare AlN(10-10), by the number of atoms", "Clusters of 6 atoms on bare AlN(10-10), by the metal", "Clusters of 6 Mn atoms, by the substrate"], "slab": "The slab was cut from the bulk crystal, with 4 bilayers and a bare, relaxed back. The lowest 2 are held. Its cell has 96 atoms.", "method": "Plane-wave PAW DFT, with a dipole correction, a 2×2 k-mesh and 0.03 eV of Gaussian smearing, from which the energies are extrapolated to none. r²SCAN+rVV10 (cutoff 510 eV) chose the structures. PBEsol (510 eV) and rev-vdW-DF2 (510 eV) relaxed those again wherever they give a value, with no wider search. All are on r²SCAN+rVV10's lattice. HSE06+D3(BJ) (510 eV) gives single points on r²SCAN+rVV10's structures. In the DFT code each final energy had a search for lower electronic states with collinear spins, which doesn't try every magnetic order. There is no spin–orbit, zero-point or thermal term, and no vibrations were calculated. The free atom is in each method's lowest state, which needn't be the real atom's.", "search": "The learned potentials PET-MAD-S v1.6.0 and PET-OMat-S v1.0.0 (with D3) and a third one relaxed 530 random, grown and altered starts, and any that split or came within 4.3 Å of its periodic image was dropped. r²SCAN+rVV10 at 450 eV on a 1×1 k-mesh shifted off Γ began to relax 21 of their low structures, and went on with 8, of which 3 had the full settings. A potential also chose some of the relaxations' steps, but every structure here ends on DFT's own forces (at most 0.06 eV/Å, or 0.08 in the other relaxed methods).", "definitions": "A cluster is heaped if an atom sits on top of others, or stands over 1.2 Å above one and clearly further from the slab, so an upright one counts. Any other is called flat, and can be tilted, puckered or even three-dimensional. Either may be a saddle. One under which a bond of the slab has parted counts apart, as reacted. Reactions, alloying and defects weren't searched for. But for their difference, the energies are of the lower of flat and heaped, and a positive binding is a gain.", "known_errors": "This method missed our own marks against measurements. In r²SCAN+rVV10, dimers' binding on metals had a median error of 47% (0.09 eV; always guessing the measured median gives 34%), too strong in 6 of 14, with the right sign in 10 of 11 changes over 0.1 eV. Lone atoms' binding, nearly all on metals, had a median error of 26% (0.53 eV; always guessing the measured median gives 15%), too strong in 21 of 26, with the right sign in 48 of 62 changes over 0.1 eV. Whether the flat cluster of six is the lower gave the observed wetting in 50 of 59 pairs, and wrongly said 'wets' in 9 and 'does not wet' in 0, while guessing that metals alone are wetted gets 50. No nitride, silica or passivated face was among these. A search of twice the effort from another seed, on 25 random pairs of this sort, ended over 0.1 eV lower for 8 of 129 structures and as much higher for 1 (by at most 1.2 eV, or 11% of that one's binding against free atoms). It found 6 forms that the first hadn't, and missed 3. With a denser mesh (and a metal one layer thicker) or a wider sheet, the binding per atom of 12 clusters of four against free atoms moved by at most 0.09 eV (2%). Heaped less flat moved by at most 0.11 eV (10% of its mean size), but for one case whose new search missed the lowest heap, by 2.0 eV.", "doubts": ["Some of these results are doubtful; see the notes after them."], "energies_eV": {"heaped less flat, for the whole cluster (positive if flat is lower)": {"r²SCAN+rVV10": -0.22, "PBEsol": -0.19, "rev-vdW-DF2": -0.12, "HSE06+D3(BJ)": -0.08}, "binding per atom, against lone adatoms": {"r²SCAN+rVV10": 0.44, "PBEsol": 0.71, "rev-vdW-DF2": 0.55, "HSE06+D3(BJ)": 0.36}, "binding of the last atom, against a lone adatom": {"r²SCAN+rVV10": 0.09, "PBEsol": 0.45, "rev-vdW-DF2": 0.28}, "binding per atom, against free atoms": {"r²SCAN+rVV10": 2.7, "PBEsol": 3.06, "rev-vdW-DF2": 2.65, "HSE06+D3(BJ)": 2.44}, "binding against two clusters, of 4 and 2 atoms": {"r²SCAN+rVV10": 0.73, "PBEsol": 0.96, "rev-vdW-DF2": 0.96, "HSE06+D3(BJ)": 0.73}, "binding against two clusters, of 3 and 3 atoms": {"r²SCAN+rVV10": 1.52, "PBEsol": 1.38, "rev-vdW-DF2": 1.3}}, "agreement_on_the_sign": {"heaped less flat, for the whole cluster (positive if flat is lower)": "all 4 methods agree", "binding per atom, against lone adatoms": "all 4 methods agree"}, "structures_in_r²SCAN+rVV10": {"surface_cell_ang": [[10.56, 0.0], [-4.69, 8.77]], "flat": {"shape": "three-dimensional", "raised_atoms": 0, "distances_between_neighbours_ang": [2.64, 2.64, 2.75, 2.77, 2.77, 2.97, 2.97, 3.01, 3.01], "each_atom's_nearest_in_the_slab_ang": ["N 1.99", "Al 2.83, Al 2.92", "Al 2.83, Al 2.92", "N 2.00", "N 2.00", "N 2.00"], "heights_over_the_clean_slab's_highest_atom_but_H_ang": [1.9, 2.46, 2.46, 1.78, 1.82, 1.78], "largest_move_of_a_slab_atom_but_H_ang": 0.41, "bader_charge_e": 1.41, "atoms'_Hirshfeld_moments_muB": [4.4, 4.5, 4.5, 4.5, -4.7, 4.5], "moment_of_the_cell_muB": 18.0, "highest_filled_and_lowest_empty_level_on_the_mesh_from_the_vacuum_eV": [-3.74, -3.32], "binding_within_the_cluster_lifted_off_and_frozen_eV": 5.77, "binding_of_that_frozen_cluster_to_the_slab_eV": 10.22, "distance_to_its_periodic_image_ang": 5.0, "atoms_from_its_middle_ang": ["Mn 0.81 -1.51 -0.13", "Mn -1.51 -0.09 0.42", "Mn 0.92 1.20 0.42", "Mn 3.25 0.17 -0.25", "Mn -1.52 2.85 -0.21", "Mn -1.95 -2.61 -0.25"], "nearest_slab_atoms_ang": ["N 1.14 -2.13 -1.99", "N -1.22 2.29 -2.11", "N -1.60 -3.58 -1.96", "N 3.87 -0.67 -1.96", "Al 2.32 2.16 -1.95", "Al -3.08 -0.73 -1.95", "Al -0.35 0.65 -2.05", "Al -2.65 4.96 -1.87", "Al -0.51 -2.30 -2.86", "Al 2.19 -0.85 -2.86", "Al -2.90 2.07 -2.88", "Al -0.11 3.56 -2.88", "Al 4.97 0.64 -2.82", "Al -3.30 -3.78 -2.82", "N 1.32 0.83 -2.89", "N -1.42 -0.64 -2.89"]}, "heaped": {"shape": "three-dimensional", "raised_atoms": 1, "distances_between_neighbours_ang": [2.61, 2.62, 2.67, 2.7, 2.72, 2.84, 2.91, 3.03, 3.12], "each_atom's_nearest_in_the_slab_ang": ["N 2.06", "N 2.19", "N 1.98", "N 2.04", "N 2.09", "Al 2.70"], "heights_over_the_clean_slab's_highest_atom_but_H_ang": [1.96, 1.82, 1.88, 1.83, 1.87, 2.78], "largest_move_of_a_slab_atom_but_H_ang": 0.39, "bader_charge_e": 1.52, "atoms'_Hirshfeld_moments_muB": [4.5, -4.5, 4.5, 4.3, -4.4, -4.3], "moment_of_the_cell_muB": 0.0, "highest_filled_and_lowest_empty_level_on_the_mesh_from_the_vacuum_eV": [-4.08, -3.51], "binding_within_the_cluster_lifted_off_and_frozen_eV": 5.81, "binding_of_that_frozen_cluster_to_the_slab_eV": 10.4, "distance_to_its_periodic_image_ang": 4.6, "atoms_from_its_middle_ang": ["Mn 1.15 1.87 -0.07", "Mn 2.64 -0.86 -0.20", "Mn 0.77 -2.68 -0.14", "Mn -2.85 -0.16 -0.19", "Mn -1.54 2.11 -0.15", "Mn -0.17 -0.29 0.76"], "nearest_slab_atoms_ang": ["N 1.11 -3.21 -2.02", "N -3.92 -0.24 -1.93", "N 1.47 2.64 -1.96", "N -1.25 1.23 -2.03", "N 3.78 -1.67 -1.89", "Al 2.40 1.00 -2.07", "Al -3.04 -1.92 -2.04", "Al -0.33 -0.44 -1.94", "Al -2.68 3.90 -1.88", "Al 2.16 -1.93 -2.88", "Al -2.89 1.02 -2.88", "Al -0.15 2.48 -2.86", "Al -0.56 -3.39 -2.86", "N 1.30 -0.26 -2.94"]}}, "states_in_HSE06+D3(BJ)": {"flat": {"moment_of_the_cell_muB": 18.0, "highest_filled_and_lowest_empty_level_on_the_mesh_from_the_vacuum_eV": [-3.59, -2.86]}, "heaped": {"moment_of_the_cell_muB": 0.0, "highest_filled_and_lowest_empty_level_on_the_mesh_from_the_vacuum_eV": [-4.06, -3.16]}, "clean slab": {"band_edges_from_the_vacuum_on_a_2x2_mesh_through_Gamma_eV": [-6.3, -2.43]}, "D3's_part_of_heaped_less_flat_which_can_jump_with_coordination_eV": -0.02}, "lone_adatom": {"binding_against_the_free_atom_eV": {"r²SCAN+rVV10": 2.27, "PBEsol": 2.35, "rev-vdW-DF2": 2.1, "HSE06+D3(BJ)": 2.08}, "in_r²SCAN+rVV10": {"each_atom's_nearest_in_the_slab_ang": ["N 2.04"], "heights_over_the_clean_slab's_highest_atom_but_H_ang": [1.79], "largest_move_of_a_slab_atom_but_H_ang": 0.29, "bader_charge_e": 0.18, "atoms'_Hirshfeld_moments_muB": [5.0], "moment_of_the_cell_muB": 5.0, "highest_filled_and_lowest_empty_level_on_the_mesh_from_the_vacuum_eV": [-4.53, -2.7]}}, "free_atom's_unpaired_electrons": {"r²SCAN+rVV10": 5.0, "PBEsol": 5.0, "rev-vdW-DF2": 5.0, "HSE06+D3(BJ)": 5.0}, "clean_slab_in_r²SCAN+rVV10": {"band_edges_from_the_vacuum_on_a_2x2_mesh_through_Gamma_eV": [-5.83, -2.68]}, "other_runs": "Those of the lone adatom, the clean slab and the other references are in this pair's record of two atoms, and each smaller cluster's in its own.", "notes_on_the_results": {"doubts": ["With 6 Mn a learned potential gave a lower structure that came too near its periodic image, such as an endless chain, so a larger cell may hold a lower and longer shape.", "The program questioned the state or energy of the heaped cluster in HSE06+D3(BJ) (unconfirmed_state)."]}, "run_times": ["relaxations with a learned potential, and not DFT, 5 runs (102 atoms): 1 to 12 s each on one shared H100.", "search for a cluster's structures on the learned potential PET-MAD-S v1.6.0 (102 atoms): 493 s on 8 vCPUs (Intel Xeon).", "search for a cluster's structures on the learned potential PET-OMat-S v1.0.0 (102 atoms): 578 s on 8 vCPUs (Intel Xeon).", "r²SCAN+rVV10 points of a first look at a cluster, in the DFT code, 8 runs (102 atoms): 140 to 296 s each on 8 vCPUs (AMD EPYC, AMD EPYC 9755, Intel Xeon).", "r²SCAN+rVV10 points of a first look at a cluster (first steps chosen on PET-MAD-S v1.6.0, corrected to them), in the DFT code, 9 runs (102 atoms): 168 to 839 s each on 8 vCPUs (AMD EPYC, AMD EPYC 9755, Intel Xeon).", "r²SCAN+rVV10 points of a first look at a cluster (first steps chosen on PET-OMat-S v1.0.0, corrected to them), in the DFT code, 4 runs (102 atoms): 106 to 161 s each on 8 vCPUs (AMD EPYC, AMD EPYC 9755).", "r²SCAN+rVV10 points that relax a cluster, in the DFT code, 4 runs (102 atoms): 65 to 218 s each on 8 vCPUs (AMD EPYC, AMD EPYC 9755).", "r²SCAN+rVV10 points that relax a cluster (first steps chosen on PET-OMat-S v1.0.0, corrected to them), in the DFT code, 2 runs (102 atoms): 119 to 163 s each on 8 vCPUs (AMD EPYC).", "r²SCAN+rVV10 points that relax a cluster (first steps chosen on PET-MAD-S v1.6.0, corrected to them), in the DFT code, 2 runs (102 atoms): 423 to 688 s each on 8 vCPUs (Intel Xeon).", "r²SCAN+rVV10 points that relax a cluster, with the search for lower states, in the DFT code, 3 runs (102 atoms): 414 to 2,417 s each on 16 vCPUs (AMD EPYC, Intel Xeon, Intel Xeon 6975P-C).", "PBEsol points that relax a cluster, with the search for lower states, in the DFT code, 2 runs (102 atoms): 980 to 1,118 s each on 16 vCPUs (Intel Xeon).", "rev-vdW-DF2 points that relax a cluster, with the search for lower states, in the DFT code, 2 runs (102 atoms): 478 to 867 s each on 16 vCPUs (Intel Xeon, Intel Xeon 6975P-C).", "HSE06+D3(BJ) single point of a cluster on its slab, with the search for lower states, in the DFT code, 2 runs (102 atoms): 2,158 to 3,310 s each on 32 vCPUs (AMD EPYC, Intel Xeon).", "r²SCAN+rVV10 single points of a cluster lifted off its slab, with the search for lower states, in the DFT code, 2 runs (6 atoms): 483 to 789 s each on 8 vCPUs (AMD EPYC, AMD EPYC 9755)."]}